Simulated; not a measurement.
{"formula": "Gd2GeO4(CO3)", "space_group": "P-1", "property": "altermagnetism and spin splitting", "method": {"name": "r²SCAN", "program": "dft", "known_error": "Its classing of a given order agreed with a second analysis for all 137 antiferromagnets in our tests, so it is as sure as the calculated order and structure."}, "notes": ["These values belong to the calculated collinear order, which may well not be the real one, and another order would have others.", "The remaining notes are on the crystal's structure and ground state.", "The gap in r²SCAN is typically 20 to 30% too narrow, by our tests.", "r²SCAN can choose the wrong magnetic order, or give one to a crystal that really has none."], "values": {"is_altermagnet": false, "largest_spin_moment_within_a_sphere_μB": 6.88}, "structure": {"cell": {"a": 6.635, "b": 6.755, "c": 6.827, "alpha": 96.85, "beta": 116.13, "gamma": 92.39}, "sites": [["Gd", "2i", 0.2432, 0.3304, 0.3143], ["Gd", "2i", 0.2508, 0.0877, 0.7984], ["Ge", "2i", 0.2388, 0.8398, 0.2576], ["C", "2i", 0.3059, 0.5896, 0.7696], ["O", "2i", 0.0326, 0.2524, 0.9447], ["O", "2i", 0.1612, 0.7142, 0.7551], ["O", "2i", 0.1626, 0.0244, 0.4156], ["O", "2i", 0.2356, 0.4064, 0.6692], ["O", "2i", 0.3783, 0.6613, 0.4144], ["O", "2i", 0.3929, 0.9788, 0.1595], ["O", "2i", 0.4823, 0.3549, 0.1222]], "relaxed_in": "r²SCAN", "starting_structure": "a guess, made by putting other elements into another crystal's structure, and relaxing or resizing it with learned potentials"}, "ground_state": {"method": "r²SCAN", "program": "dft", "energy_above_hull_meV_per_atom": 0, "magnetic_order": "antiferromagnetic"}, "notes_on_the_results": {"notes": ["In the calculated order, spins are opposed in all of the Gd2–Gd2 pairs at 3.61 Å and in all of the Gd1–Gd1 pairs at 3.69 Å. An element's sites are numbered as they come in the structure. The real crystal's pattern can be another.", "It isn't an altermagnet, since an inversion takes one spin's atoms to the other's, which makes the two spins' bands the same at every k-point. None of the orders that were searched is one."]}}